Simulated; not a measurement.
{"material": "I4₁/amd TaBO₄(100) on P4mm BaTiO₃(110)", "family": "junctions of semiconductors and insulators", "design": {"substrate": "BaTiO3", "film": "TaBO4", "fit": 1}, "method": "One abrupt interface between two stoichiometric slabs in vacuum, at 0 K, with the film strained to the substrate. Indices are on the axes of each space group's standard setting. Each crystal was relaxed beforehand in r²SCAN+rVV10 in VASP. The learned potential PET-MAD ranked its faces and endings, and with D3 chose the arrangement, and but for magnetic metals and some other magnets set the film's thinning and inner displacements and each slab's far face, which DFT holds as they are. r²SCAN+rVV10 in our DFT code (PAW, 480 eV, dipole correction) relaxed up to 6 Å on each side of the interface, and the same atoms of each slab alone, for up to three pairs of endings. The values are those of the pair with the highest work of separation less the cost of its two cuts, which is the potential's less what the bare slabs gain in DFT. Band edges are those of the unstrained bulk crystals in HSE06, plus any spin–orbit shift from r²SCAN in VASP, lined up by the atoms' potentials in each slab's middle, and followed to the interface along any field there.", "check_against_measurements": {"summary": "The valence offsets were compared with published measurements on 103 pairs, whatever face was measured, and the conduction offsets on 40, many of them derived from measured gaps. They were 0.91 and 0.93 eV off (root mean square). Half of the valence offsets were within 0.38 eV, but 19 missed by over 1 eV, and the worst by 3.9 eV. Sorted afterwards, those with a face that is said to be made neutral by a partly filled plane, or with a warning of a field, did no better than predicting no change, and those with a gap of over 6 eV were about 1.2 eV off. The work and the dipole are unchecked. About a fifth of the library was added after this comparison: most of its magnets, ordered alloys and semimetals, every crystal of over 24 atoms, and those with Pr, Nd or a noble gas.", "properties": {"valence offset": {"bar": "missed, with a mean error in a change of 0.92 eV, against a bar of 0.35 and 1.76 for predicting no change", "least_change_taken_as_resolved": "0.95 eV"}, "conduction offset": {"bar": "missed, with a mean error in a change of 0.70 eV, against a bar of 0.35 and 1.42 for predicting no change", "least_change_taken_as_resolved": "0.95 eV"}}}, "warnings": ["Nothing tests how far the two crystals would react in time, or whether this interface could be grown. Other faces, endings or oxygen contents can give very different values."], "caution": "Some of these results are doubtful; see the notes after them.", "substrate": {"formula": "BaTiO3", "space_group": "P4mm", "lattice_lengths_A": [3.976, 3.976, 4.038], "face": "(110)", "cells_in_the_ending": 1, "outer_planes_before_relaxing": "O, BaTiO at 1.4 Å, O₂ at 2.8 Å (the cut goes through a plane of O₂, and leaves it partly filled, with O)", "on_the_relaxed_bare_face": "each element's outermost atom lies at a depth of 0.0 Å for O, 1.0 Å for Ba and 1.2 Å for Ti", "hse06_gap_eV": 3.28, "r2scan_rvv10_gap_without_spin_orbit_coupling_eV": 2.21, "spin_orbit_coupling_included": true, "bare_ionisation_energy_eV": 6.91, "bare_electron_affinity_eV": 3.62}, "film": {"formula": "TaBO4", "space_group": "I4_1/amd", "lattice_lengths_A": [6.203, 6.203, 5.486], "face": "(100)", "cells_in_the_ending": 1, "outer_planes_before_relaxing": "O₂, Ta₂B₂O₄ at 1.1 Å, O₂ at 2.2 Å", "on_the_relaxed_bare_face": "each element's outermost atom lies at a depth of 0.0 Å for O, 0.9 Å for B and 1.1 Å for Ta", "note": "The lattice lengths are the unstrained crystal's, and the bare levels the strained film's.", "hse06_gap_eV": 5.29, "r2scan_rvv10_gap_without_spin_orbit_coupling_eV": 4.11, "spin_orbit_coupling_included": true, "bare_ionisation_energy_eV": 9.01, "bare_electron_affinity_eV": 3.72}, "fit": "2 cells of TaBO₄(100) on 3 of BaTiO₃(110), with [001] along [1-10], in 68.1 Å² and 249 atoms; the film is strained by +2.5% and −2.4% in the plane and −0.4% along its normal", "values": {"valence_offset_eV": 0.21, "conduction_offset_eV": 2.22, "work_of_separation_J_per_m2": 2.1, "shortest_distance_across_A": 2.02, "interface_dipole_eV": 2.31, "alignment": "staggered (type II), with the lower conduction edge in BaTiO₃ and the higher valence edge in TaBO₄"}, "standard_errors": {}, "definitions": {"valence_offset_eV": "The film's valence edge less the substrate's.", "conduction_offset_eV": "The film's conduction edge less the substrate's.", "work_of_separation_J_per_m2": "The energy to part the interface into two relaxed slabs, with the film still strained.", "shortest_distance_across_A": "The shortest distance between an atom of the substrate and one of the film.", "interface_dipole_eV": "How far joining raises the film's levels against the substrate's, from where a common vacuum level puts them."}, "search": ["the learned potential PET-MAD, with D3's dispersion, relaxed 32 placings, and has a work of separation of 2.17 J/m² for this one", "BaTiO₃ ends, before relaxing and in one cell of its face, in O, BaTiO at 1.4 Å, O₂ at 2.8 Å (the cut goes through a plane of O₂, and leaves it partly filled, with O)", "TaBO₄ ends, before relaxing and in one cell of its face, in O₂, Ta₂B₂O₄ at 1.1 Å, O₂ at 2.2 Å"], "other_endings": [], "bonding": "shortest distance across 2.02 Å (Ta–O, the film's atom first); contacts within 1.17 times their covalent radii and 0.7 Å of both atoms' shortest: Ta–O 4.4 per nm² at 2.02–2.07 Å, O–Ba 10.3 per nm² at 2.47–2.88 Å, B–Ba 2.9 per nm² at 3.22–3.24 Å", "structure": {"cell_A": [[0.0, 5.623, 0.0], [-12.114, 0.0, 0.0], [0.0, 0.0, 51.2]], "symbols": "O Ba Ti O O O Ba Ti O O O Ba Ti O O O Ba Ti O O O Ba Ti O O O Ba Ti O O O Ba Ti O O O Ba Ti O O O Ba Ti O O O Ba Ti O O O Ba Ti O O O Ba Ti O O O Ba Ti O O O Ba Ti O O O Ba Ti O O O Ba Ti O O O Ba Ti O O O Ba Ti O O O Ba Ti O O O Ba Ti O O O Ba Ti O O O O Ta Ta B B O O O O O O O O Ta Ta B B O O O O O O O O Ta Ta B B O O O O O O O O Ta Ta B B O O O O O O O O Ta Ta B B O O O O O O O O Ta Ta B B O O O O O O O O Ta Ta B B O O O O O O O O Ta Ta B B O O O O O O O O Ta Ta B B O O O O O O O O Ta Ta B B O O O O O O O O Ta Ta B B O O O O O O O O Ta Ta B B O O O O O O", "substrate_atoms": 105, "positions_from_the_learned_potential_A": [[-6.1, 1.4, 6.67], [-8.08, 5.62, 7.69], [-6.02, 2.59, 7.94], [-4.11, 2.93, 7.86], [-6.12, 4.35, 9.18], [-6.09, 1.46, 9.34], [-8.06, 2.79, 10.69], [-5.97, 5.54, 10.65], [-4.13, 5.61, 10.65], [-6.1, 1.41, 12.07], [-6.1, 4.22, 12.07], [-8.06, 0.0, 13.48], [-5.99, 2.81, 13.48], [-4.12, 2.81, 13.48], [-6.1, 4.22, 14.89], [-6.1, 1.41, 14.89], [-8.06, 2.81, 16.29], [-5.99, 0.0, 16.29], [-4.12, 0.0, 16.29], [-6.1, 1.41, 17.7], [-6.1, 4.22, 17.7], [-8.06, 0.0, 19.1], [-5.99, 2.81, 19.1], [-4.12, 2.81, 19.1], [-6.1, 4.24, 20.55], [-6.1, 1.44, 20.51], [-8.07, 2.81, 21.89], [-6.01, 5.59, 21.92], [-4.15, 0.03, 21.93], [-6.12, 1.46, 23.34], [-6.12, 4.34, 23.41], [-8.13, 5.58, 24.97], [-6.03, 2.76, 24.64], [-4.2, 2.83, 24.76], [-6.53, 1.75, 26.08], [-2.06, 1.4, 6.67], [-4.04, 5.62, 7.69], [-1.98, 2.59, 7.94], [-0.07, 2.93, 7.86], [-2.08, 4.35, 9.18], [-2.05, 1.46, 9.34], [-4.02, 2.79, 10.69], [-1.93, 5.54, 10.65], [-0.09, 5.61, 10.65], [-2.06, 1.41, 12.07], [-2.06, 4.22, 12.07], [-4.03, 0.0, 13.48], [-1.95, 2.81, 13.48], [-0.08, 2.81, 13.48], [-2.06, 4.22, 14.89], [-2.06, 1.41, 14.89], [-4.03, 2.81, 16.29], [-1.95, 0.0, 16.29], [-0.08, 0.0, 16.29], [-2.06, 1.41, 17.7], [-2.06, 4.22, 17.7], [-4.03, 0.0, 19.1], [-1.95, 2.81, 19.1], [-0.08, 2.81, 19.1], [-2.07, 4.24, 20.55], [-2.07, 1.43, 20.52], [-4.02, 2.82, 21.92], [-1.92, 5.6, 21.91], [-0.12, 0.02, 21.92], [-2.05, 1.49, 23.34], [-2.1, 4.35, 23.42], [-4.03, 0.02, 24.72], [-1.82, 2.77, 24.62], [-0.0, 2.92, 24.53], [-1.73, 1.71, 26.09], [-10.14, 1.4, 6.67], [-0.0, 5.62, 7.69], [-10.05, 2.59, 7.94], [-8.15, 2.93, 7.86], [-10.16, 4.35, 9.18], [-10.13, 1.46, 9.34], [-12.1, 2.79, 10.69], [-10.01, 5.54, 10.65], [-8.17, 5.61, 10.65], [-10.14, 1.41, 12.07], [-10.14, 4.22, 12.07], [-12.1, 0.0, 13.48], [-10.03, 2.81, 13.48], [-8.16, 2.81, 13.48], [-10.14, 4.22, 14.89], [-10.14, 1.41, 14.89], [-12.1, 2.81, 16.29], [-10.03, 0.0, 16.29], [-8.16, 0.0, 16.29], [-10.14, 1.41, 17.7], [-10.14, 4.22, 17.7], [-12.1, 0.0, 19.1], [-10.03, 2.81, 19.1], [-8.16, 2.81, 19.1], [-10.14, 4.25, 20.52], [-10.15, 1.45, 20.48], [-12.07, 2.82, 21.86], [-10.0, 5.58, 21.94], [-8.15, 0.02, 21.92], [-10.14, 1.47, 23.26], [-10.17, 4.34, 23.33], [-12.07, 5.58, 24.97], [-10.04, 2.71, 24.61], [-8.26, 2.93, 24.55], [-10.15, 1.45, 25.99], [-10.15, 1.2, 44.53], [-7.12, 1.98, 44.53], [-1.06, 3.59, 43.4], [-10.15, 5.21, 43.4], [-10.15, 2.26, 43.6], [-7.12, 0.91, 43.59], [-9.08, 3.31, 43.6], [-8.19, 5.49, 43.6], [-11.22, 3.31, 43.6], [-12.11, 5.49, 43.6], [-7.12, 1.82, 42.3], [-10.15, 1.35, 42.3], [-1.06, 4.1, 41.47], [-10.15, 4.7, 41.47], [-10.15, 0.9, 40.35], [-7.12, 2.28, 40.35], [-7.12, 5.09, 40.35], [-10.15, 3.71, 40.35], [-12.09, 0.45, 40.35], [-11.24, 2.73, 40.34], [-8.21, 0.44, 40.35], [-9.06, 2.73, 40.35], [-10.16, 4.68, 39.24], [-7.11, 4.12, 39.24], [-10.13, 1.31, 38.38], [-7.14, 1.86, 38.38], [-7.12, 3.7, 37.27], [-10.15, 5.1, 37.27], [-10.15, 2.28, 37.27], [-7.12, 0.9, 37.27], [-9.07, 3.27, 37.26], [-8.21, 5.53, 37.26], [-11.25, 3.26, 37.27], [-12.08, 5.54, 37.27], [-7.13, 1.87, 36.16], [-10.14, 1.31, 36.16], [-7.11, 4.12, 35.29], [-10.17, 4.68, 35.29], [-10.15, 0.89, 34.18], [-7.12, 2.29, 34.18], [-7.12, 5.09, 34.18], [-10.15, 3.71, 34.18], [-12.1, 0.46, 34.18], [-11.23, 2.72, 34.18], [-8.22, 0.45, 34.18], [-9.05, 2.72, 34.18], [-10.16, 4.68, 33.07], [-7.11, 4.12, 33.07], [-10.13, 1.31, 32.2], [-7.14, 1.86, 32.2], [-7.13, 3.7, 31.07], [-10.15, 5.11, 31.05], [-10.15, 2.27, 31.07], [-7.13, 0.91, 31.07], [-9.07, 3.27, 31.06], [-8.22, 5.54, 31.07], [-11.24, 3.27, 31.07], [-12.08, 5.54, 31.08], [-7.13, 1.89, 29.97], [-10.15, 1.31, 29.95], [-7.15, 4.13, 29.1], [-10.16, 4.7, 29.01], [-10.15, 0.88, 27.91], [-7.09, 2.34, 27.92], [-7.05, 5.08, 27.97], [-10.15, 3.72, 27.88], [-0.01, 0.46, 27.8], [-11.26, 2.71, 27.94], [-8.18, 0.47, 27.82], [-9.05, 2.72, 27.95], [-10.15, 4.57, 26.72], [-6.96, 4.16, 26.86], [-4.09, 1.2, 44.53], [-1.06, 1.98, 44.53], [-7.12, 3.59, 43.4], [-4.09, 5.21, 43.4], [-4.09, 2.26, 43.6], [-1.06, 0.91, 43.59], [-3.03, 3.31, 43.6], [-2.13, 5.49, 43.6], [-5.16, 3.31, 43.6], [-6.05, 5.49, 43.6], [-1.06, 1.82, 42.3], [-4.09, 1.35, 42.3], [-7.12, 4.1, 41.47], [-4.1, 4.7, 41.47], [-4.09, 0.9, 40.35], [-1.07, 2.28, 40.35], [-1.06, 5.09, 40.35], [-4.1, 3.71, 40.35], [-6.03, 0.45, 40.35], [-5.18, 2.73, 40.34], [-2.16, 0.44, 40.35], [-3.0, 2.73, 40.35], [-4.1, 4.68, 39.24], [-1.06, 4.12, 39.24], [-4.08, 1.31, 38.38], [-1.08, 1.86, 38.38], [-1.07, 3.7, 37.27], [-4.09, 5.1, 37.27], [-4.09, 2.28, 37.27], [-1.07, 0.9, 37.27], [-3.01, 3.27, 37.26], [-2.15, 5.53, 37.26], [-5.19, 3.26, 37.27], [-6.03, 5.54, 37.27], [-1.07, 1.87, 36.16], [-4.08, 1.31, 36.16], [-1.05, 4.12, 35.29], [-4.11, 4.68, 35.29], [-4.09, 0.89, 34.18], [-1.06, 2.29, 34.18], [-1.06, 5.09, 34.18], [-4.09, 3.71, 34.18], [-6.04, 0.46, 34.18], [-5.18, 2.72, 34.18], [-2.16, 0.45, 34.18], [-3.0, 2.72, 34.18], [-4.1, 4.68, 33.07], [-1.06, 4.12, 33.07], [-4.08, 1.31, 32.2], [-1.08, 1.86, 32.2], [-1.05, 3.7, 31.07], [-4.1, 5.1, 31.15], [-4.09, 2.32, 31.16], [-1.07, 0.91, 31.07], [-3.0, 3.27, 31.13], [-2.15, 5.53, 31.08], [-5.19, 3.26, 31.14], [-6.04, 5.54, 31.09], [-1.05, 1.89, 29.97], [-4.1, 1.32, 30.07], [-1.02, 4.12, 29.09], [-4.1, 4.66, 29.24], [-4.09, 0.88, 28.22], [-1.11, 2.33, 27.94], [-1.13, 5.07, 27.96], [-4.09, 3.77, 28.05], [-6.01, 0.47, 28.16], [-5.14, 2.73, 28.06], [-2.18, 0.46, 28.17], [-3.03, 2.73, 28.09], [-4.09, 4.8, 27.04], [-1.23, 4.14, 26.85]], "relaxed_positions_A": [[-6.1, 1.4, 6.67], [-8.08, 5.62, 7.69], [-6.02, 2.59, 7.94], [-4.11, 2.93, 7.86], [-6.12, 4.35, 9.18], [-6.09, 1.46, 9.34], [-8.06, 2.79, 10.69], [-5.97, 5.54, 10.65], [-4.13, 5.61, 10.65], [-6.1, 1.41, 12.07], [-6.1, 4.22, 12.07], [-8.06, 0.0, 13.48], [-5.99, 2.81, 13.48], [-4.12, 2.81, 13.48], [-6.1, 4.22, 14.89], [-6.1, 1.41, 14.89], [-8.06, 2.81, 16.29], [-5.99, 0.0, 16.29], [-4.12, 0.0, 16.29], [-6.1, 1.41, 17.7], [-6.1, 4.22, 17.7], [-8.06, 0.0, 19.1], [-5.99, 2.81, 19.1], [-4.12, 2.81, 19.1], [-6.1, 4.24, 20.54], [-6.1, 1.44, 20.51], [-8.08, 2.81, 21.89], [-6.01, 5.59, 21.92], [-4.15, 0.03, 21.92], [-6.12, 1.46, 23.33], [-6.11, 4.34, 23.41], [-8.13, 5.58, 24.97], [-6.03, 2.75, 24.64], [-4.2, 2.84, 24.75], [-6.53, 1.74, 26.07], [-2.06, 1.4, 6.67], [-4.04, 5.62, 7.69], [-1.98, 2.59, 7.94], [-0.07, 2.93, 7.86], [-2.08, 4.35, 9.18], [-2.05, 1.46, 9.34], [-4.02, 2.79, 10.69], [-1.93, 5.54, 10.65], [-0.09, 5.61, 10.65], [-2.06, 1.41, 12.07], [-2.06, 4.22, 12.07], [-4.03, 0.0, 13.48], [-1.95, 2.81, 13.48], [-0.08, 2.81, 13.48], [-2.06, 4.22, 14.89], [-2.06, 1.41, 14.89], [-4.03, 2.81, 16.29], [-1.95, 0.0, 16.29], [-0.08, 0.0, 16.29], [-2.06, 1.41, 17.7], [-2.06, 4.22, 17.7], [-4.03, 0.0, 19.1], [-1.95, 2.81, 19.1], [-0.08, 2.81, 19.1], [-2.07, 4.24, 20.54], [-2.07, 1.44, 20.51], [-4.03, 2.82, 21.92], [-1.92, 5.6, 21.92], [-0.11, 0.02, 21.91], [-2.05, 1.49, 23.32], [-2.1, 4.36, 23.42], [-4.02, 0.02, 24.72], [-1.82, 2.76, 24.62], [-0.0, 2.92, 24.52], [-1.73, 1.7, 26.08], [-10.14, 1.4, 6.67], [-0.0, 5.62, 7.69], [-10.05, 2.59, 7.94], [-8.15, 2.93, 7.86], [-10.16, 4.35, 9.18], [-10.13, 1.46, 9.34], [-12.1, 2.79, 10.69], [-10.01, 5.54, 10.65], [-8.17, 5.61, 10.65], [-10.14, 1.41, 12.07], [-10.14, 4.22, 12.07], [-12.1, 0.0, 13.48], [-10.03, 2.81, 13.48], [-8.16, 2.81, 13.48], [-10.14, 4.22, 14.89], [-10.14, 1.41, 14.89], [-12.1, 2.81, 16.29], [-10.03, 0.0, 16.29], [-8.16, 0.0, 16.29], [-10.14, 1.41, 17.7], [-10.14, 4.22, 17.7], [-12.1, 0.0, 19.1], [-10.03, 2.81, 19.1], [-8.16, 2.81, 19.1], [-10.14, 4.25, 20.51], [-10.15, 1.45, 20.48], [-12.07, 2.82, 21.86], [-10.0, 5.58, 21.94], [-8.15, 0.02, 21.91], [-10.14, 1.47, 23.25], [-10.16, 4.34, 23.33], [-12.07, 5.58, 24.97], [-10.04, 2.7, 24.62], [-8.26, 2.93, 24.55], [-10.14, 1.44, 25.98], [-10.15, 1.2, 44.52], [-7.12, 1.97, 44.52], [-1.06, 3.59, 43.4], [-10.15, 5.2, 43.4], [-10.15, 2.26, 43.59], [-7.12, 0.91, 43.59], [-9.08, 3.31, 43.59], [-8.19, 5.48, 43.59], [-11.22, 3.3, 43.59], [-12.11, 5.48, 43.6], [-7.12, 1.82, 42.3], [-10.15, 1.35, 42.3], [-1.06, 4.1, 41.46], [-10.15, 4.69, 41.46], [-10.15, 0.89, 40.35], [-7.12, 2.28, 40.35], [-7.12, 5.08, 40.34], [-10.15, 3.71, 40.34], [-12.09, 0.44, 40.34], [-11.24, 2.72, 40.34], [-8.21, 0.44, 40.34], [-9.06, 2.73, 40.34], [-10.16, 4.67, 39.24], [-7.11, 4.12, 39.24], [-10.13, 1.31, 38.37], [-7.14, 1.86, 38.37], [-7.12, 3.69, 37.26], [-10.15, 5.1, 37.26], [-10.15, 2.27, 37.26], [-7.12, 0.89, 37.26], [-9.07, 3.26, 37.26], [-8.21, 5.53, 37.26], [-11.25, 3.26, 37.26], [-12.08, 5.53, 37.26], [-7.13, 1.86, 36.15], [-10.14, 1.31, 36.15], [-7.11, 4.12, 35.28], [-10.17, 4.67, 35.28], [-10.15, 0.88, 34.17], [-7.12, 2.28, 34.17], [-7.12, 5.09, 34.17], [-10.15, 3.7, 34.17], [-12.09, 0.45, 34.17], [-11.23, 2.72, 34.17], [-8.22, 0.45, 34.17], [-9.05, 2.72, 34.18], [-10.16, 4.67, 33.06], [-7.11, 4.12, 33.06], [-10.13, 1.31, 32.2], [-7.14, 1.86, 32.19], [-7.13, 3.69, 31.07], [-10.15, 5.1, 31.05], [-10.15, 2.27, 31.06], [-7.13, 0.91, 31.07], [-9.07, 3.27, 31.06], [-8.22, 5.53, 31.06], [-11.24, 3.26, 31.07], [-12.08, 5.54, 31.07], [-7.13, 1.88, 29.96], [-10.15, 1.3, 29.94], [-7.14, 4.13, 29.09], [-10.16, 4.7, 29.01], [-10.15, 0.87, 27.92], [-7.09, 2.34, 27.93], [-7.05, 5.07, 27.96], [-10.15, 3.72, 27.87], [-0.01, 0.46, 27.79], [-11.26, 2.71, 27.93], [-8.18, 0.46, 27.81], [-9.05, 2.71, 27.94], [-10.15, 4.56, 26.71], [-6.96, 4.15, 26.85], [-4.09, 1.2, 44.52], [-1.06, 1.97, 44.52], [-7.12, 3.59, 43.4], [-4.09, 5.2, 43.4], [-4.09, 2.26, 43.59], [-1.06, 0.91, 43.59], [-3.03, 3.31, 43.59], [-2.13, 5.48, 43.59], [-5.16, 3.3, 43.59], [-6.05, 5.48, 43.6], [-1.06, 1.82, 42.3], [-4.09, 1.35, 42.3], [-7.12, 4.1, 41.46], [-4.09, 4.69, 41.46], [-4.09, 0.89, 40.35], [-1.07, 2.28, 40.35], [-1.06, 5.08, 40.34], [-4.1, 3.71, 40.34], [-6.03, 0.44, 40.34], [-5.18, 2.72, 40.34], [-2.16, 0.44, 40.34], [-3.0, 2.73, 40.34], [-4.1, 4.67, 39.24], [-1.06, 4.12, 39.24], [-4.08, 1.31, 38.37], [-1.08, 1.86, 38.37], [-1.07, 3.69, 37.26], [-4.09, 5.1, 37.26], [-4.09, 2.27, 37.26], [-1.07, 0.89, 37.26], [-3.01, 3.26, 37.26], [-2.15, 5.53, 37.26], [-5.19, 3.26, 37.26], [-6.03, 5.53, 37.26], [-1.07, 1.86, 36.15], [-4.08, 1.31, 36.15], [-1.05, 4.12, 35.28], [-4.11, 4.67, 35.28], [-4.09, 0.88, 34.17], [-1.06, 2.28, 34.17], [-1.06, 5.09, 34.17], [-4.09, 3.7, 34.17], [-6.04, 0.45, 34.17], [-5.18, 2.72, 34.17], [-2.16, 0.45, 34.17], [-3.0, 2.72, 34.18], [-4.1, 4.67, 33.06], [-1.06, 4.12, 33.06], [-4.08, 1.31, 32.2], [-1.08, 1.86, 32.19], [-1.06, 3.7, 31.07], [-4.1, 5.09, 31.14], [-4.09, 2.31, 31.15], [-1.07, 0.9, 31.07], [-3.0, 3.26, 31.12], [-2.15, 5.53, 31.08], [-5.19, 3.26, 31.13], [-6.03, 5.54, 31.09], [-1.05, 1.88, 29.96], [-4.1, 1.3, 30.06], [-1.03, 4.12, 29.08], [-4.1, 4.65, 29.23], [-4.09, 0.89, 28.21], [-1.1, 2.32, 27.94], [-1.13, 5.06, 27.95], [-4.09, 3.77, 28.05], [-6.01, 0.47, 28.14], [-5.14, 2.72, 28.05], [-2.17, 0.46, 28.16], [-3.03, 2.72, 28.07], [-4.09, 4.8, 27.03], [-1.22, 4.13, 26.83]], "largest_force_eV_per_A": 0.044}, "notes_on_the_results": {"warnings": ["BaTiO₃'s bare levels, and so the dipole, are those of its partly filled plane, and may be far from a real surface's. So may the line-up, where the crystals hardly bond."]}, "run_times": ["structure search with the learned potential PET-MAD and D3 (249 atoms): 874 s on 16 vCPUs (AMD EPYC).", "r²SCAN+rVV10 potentials and edges of a bulk crystal in our DFT code, 2 runs (5 to 12 atoms): 7 s each on 16 vCPUs (AMD EPYC, Intel Xeon).", "HSE06 band edges of a bulk crystal in our DFT code, 2 runs (5 to 12 atoms): 8 to 14 s each on 16 vCPUs (AMD EPYC, Intel Xeon).", "r²SCAN+rVV10 relaxation of a slab in our DFT code, 3 runs (105 to 249 atoms): 172 to 1,442 s each on 16 vCPUs (AMD EPYC, Intel Xeon).", "r²SCAN+rVV10 single point of a slab in our DFT code, 3 runs (105 to 249 atoms): 52 to 309 s each on 16 vCPUs (AMD EPYC)."]}